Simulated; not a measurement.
{"step": "SiC* → C* + Si*", "face": "Ru(0001)", "method": "r²SCAN+rVV10 single points in two plane-wave PAW programs, our DFT code and VASP 6.6.1 (at 600 eV, mostly on its GW or hard potentials, with real-space projectors and from a rough start in RPBE), on a saddle and the minima on its two sides, as rev-vdW-DF2 made them from a learned potential's path. They share the slab of 64 atoms, the k-mesh and the smearing. Both values are without spin, so that they can be compared. rev-vdW-DF2 found no moment at the saddle, though r²SCAN may have a lower, magnetic state. The minima needn't be the lowest states of the reactants and products, and a star marks what is adsorbed. This tests the programs, and says nothing of the functional's own error.", "bonded": {"before": "C to 3 Ru; Si to 3 Ru", "top": "C to 3 Ru; Si to 3 Ru", "after": "C to 3 Ru; Si to 3 Ru"}, "top_above_the_minimum_before_it_eV": {"our DFT code": 0.389, "VASP": 0.392, "difference": "0.003 eV, 0.8% of their mean size"}, "top_above_the_minimum_after_it_eV": {"our DFT code": 0.49, "VASP": 0.486, "difference": "0.004 eV, 0.8% of their mean size"}, "run_times": ["r²SCAN+rVV10 single point on a slab in our DFT code, with a search for lower electronic states, 3 runs (66 atoms): 142 to 442 s each on 16 vCPUs (AMD EPYC, Intel Xeon)."]}